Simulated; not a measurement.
{"title": "Electromigration through the bulk of Al2Ti: activation energies and diffusion coefficients", "crystal": {"formula": "Al2Ti", "structure": "space group Cmmm", "space group": "Cmmm (65)", "r²SCAN conventional cell's edges in Å, and its angles": [3.914, 12.075, 3.991, 90.0, 90.0, 90.0]}, "method": "Plane-wave PAW DFT in our DFT code, in a periodic cell of 96 sites, at the perfect crystal's lattice at 0 K, with no spin–orbit coupling or zero-point energy. The learned potential PET-MAD proposed the starting structures, and gives none of the values. Structures and vibrations are r²SCAN's, without spin, with 0.25 eV of Gaussian smearing and k-points about 0.26 Å⁻¹ apart. Energies are single points on an interpolated mesh that is three times as fine, extrapolated from 0.15 eV of smearing to none, each with a search for lower electronic and magnetic states at 0.40 Å⁻¹. PBEsol and RPBE take those structures, scaled to their own volumes of the crystal. The smooth cutoff's middle is 360 eV in r²SCAN and 360 eV in the others. Each energy is corrected to zero pressure, by r²SCAN's stress and bulk modulus. Saddles are from climbing-image elastic bands, and each carrier counts only the lowest routes that were found. The Al antisite with a vacancy needed a wider cell, of 144 sites, which has its own k-points, and its softest vibrations raised to 1.0 THz. The divacancy needed a wider cell, of 144 sites, which has its own k-points, and its softest vibrations raised to 1.0 THz. The Ti interstitial needed a wider cell, of 144 sites, which has its own k-points, and its softest vibrations raised to 1.0 THz.", "lab_check": "This method missed its lab check. The main method differed from the measured values of 12 energies of vacancies' formation and migration by 12% on average; 5 elements' activation energies of self-diffusion by 3% on average; 5 elements' diffusion coefficients at high temperatures by a factor of 6.9 on average (all too low); 7 tracers' activation energies in compounds by 27% on average (5 too high); and 4 tracers' diffusion coefficients in compounds by a factor of 110 on average (all too low). Those are in Al, Co, Cu, Mo, MoSi2, Ni2Si, Ni3Al, NiAl, TiAl and W, and we found no firm value for Ru, Rh or Ir. Only the compounds' tracers were outside our limits. Compounds were taken as exactly stoichiometric, though a slight excess of one element can move their energies by more than these misses.", "our_tests": "In r²SCAN, in five or six crystals of high symmetry, cells of over twice the size moved 24 single defects' formation energies by 2% on average (0.13 eV at most), and 10 vacancies' barriers by 2% (0.08 eV). One of those cells' 9 searches for an interstitial missed its lowest form, by 0.2 eV. Denser k-points moved such energies by under 1% on average, and prefactors by up to threefold. A second search, on another potential, repeated 20 of 20 defects' barriers, and VASP's single points differed on 13 by under 1% on average (0.04 eV at most). A search can still miss a lower form or route. ", "about": "A current moves atoms by biasing their diffusion, and this gives that diffusion through the bulk, from the listed carriers alone. Their walks' count of parallel paths can be threefold off. A narrow line's surfaces and boundaries are usually faster. An activation energy is the slope of an Arrhenius plot at 300 °C, and includes the carrier's formation. An element's D is its drift speed under a unit force on its atoms, times kT. It counts only net transport. Cycles that swap like atoms add nothing to it, so a tracer can diffuse many times faster, with a lower activation energy. The faster element's drift first changes the composition, while a void needs whole formula units to leave, whose D is that with the composition kept. The divacancy has one vacancy of each element, and an antisite's vacancy is on the sites that the antisite has joined. Defects are dilute and in equilibrium, which a real film may be far from at 400 °C or less. All methods take their entropies from r²SCAN's classical harmonic vibrations, with any under 1.0 THz raised to that, and with an even thermal expansion to first order. Electrons' and spins' entropies are left out. A compound's formation energies are effective ones: the slope of the Arrhenius plot of a defect's number at 300 °C, at a fixed composition, which is about zero for the defect that holds an excess. An excess of either element is held in solution, though a real crystal may shed it as another phase. The temperatures stand for a working chip, an accelerated test and the hottest step in making its wiring, at zero pressure. The current's force isn't calculated here.", "by composition": {"stoichiometric": {"along a": {"each carrier's activation energy at its limiting saddle, eV": {"Al vacancy": {"r²SCAN": 2.91, "PBEsol": 2.79, "RPBE": 2.57}, "Ti vacancy": {"r²SCAN": 3.81, "PBEsol": 3.79, "RPBE": 3.45}, "Al antisite with a vacancy": {"r²SCAN": 4.74, "PBEsol": 4.7, "RPBE": 4.32}, "Ti antisite with a vacancy": {"r²SCAN": 4.14, "PBEsol": 3.97, "RPBE": 3.7}, "divacancy": {"r²SCAN": 4.62, "PBEsol": 4.51, "RPBE": 4.09}, "Al interstitial": {"r²SCAN": 3.91, "PBEsol": 3.97, "RPBE": 3.66}, "Ti interstitial": {"r²SCAN": 5.49, "PBEsol": 5.36, "RPBE": 5.02}}, "Al": {"set mainly, in r²SCAN at 300 °C, by the": "Al vacancy", "activation energy, eV": {"r²SCAN": 2.92, "PBEsol": 2.8, "RPBE": 2.57, "spread": "0.35 eV, or 12% of their mean size"}, "r²SCAN prefactor, cm²/s": 0.03, "r²SCAN activation volume, in atoms' volumes": 0.9, "log10 of D, in cm²/s": {"100 °C": {"r²SCAN": -40.9, "PBEsol": -39.3, "RPBE": -36.2, "spread": 4.7}, "300 °C": {"r²SCAN": -27.1, "PBEsol": -26.1, "RPBE": -24.1, "spread": 3.0}, "400 °C": {"r²SCAN": -23.3, "PBEsol": -22.4, "RPBE": -20.7, "spread": 2.6}}}, "Ti": {"set mainly, in r²SCAN at 300 °C, by the": "Ti vacancy", "activation energy, eV": {"r²SCAN": 3.81, "PBEsol": 3.8, "RPBE": 3.46, "spread": "0.36 eV, or 10% of their mean size"}, "r²SCAN prefactor, cm²/s": 0.2, "r²SCAN activation volume, in atoms' volumes": 1.14, "log10 of D, in cm²/s": {"100 °C": {"r²SCAN": -52.1, "PBEsol": -51.8, "RPBE": -47.2, "spread": 4.9}, "300 °C": {"r²SCAN": -34.2, "PBEsol": -33.9, "RPBE": -31.0, "spread": 3.2}, "400 °C": {"r²SCAN": -29.2, "PBEsol": -29.0, "RPBE": -26.4, "spread": 2.8}}}, "whole formula units": {"set mainly, in r²SCAN at 300 °C, by the": "Ti vacancy", "activation energy, eV": {"r²SCAN": 3.81, "PBEsol": 3.8, "RPBE": 3.46, "spread": "0.36 eV, or 10% of their mean size"}, "r²SCAN prefactor, cm²/s": 0.7, "r²SCAN activation volume, in atoms' volumes": 1.14, "log10 of D, in cm²/s": {"100 °C": {"r²SCAN": -51.6, "PBEsol": -51.3, "RPBE": -46.8, "spread": 4.8}, "300 °C": {"r²SCAN": -33.7, "PBEsol": -33.5, "RPBE": -30.5, "spread": 3.2}, "400 °C": {"r²SCAN": -28.7, "PBEsol": -28.5, "RPBE": -26.0, "spread": 2.7}}}}, "along b": {"each carrier's activation energy at its limiting saddle, eV": {"Al vacancy": {"r²SCAN": 3.51, "PBEsol": 3.32, "RPBE": 3.08}, "Ti vacancy": {"r²SCAN": 3.88, "PBEsol": 3.79, "RPBE": 3.46}, "Al antisite with a vacancy": {"r²SCAN": 4.97, "PBEsol": 4.9, "RPBE": 4.51}, "Ti antisite with a vacancy": {"r²SCAN": 4.83, "PBEsol": 4.51, "RPBE": 4.2}, "divacancy": {"r²SCAN": 4.63, "PBEsol": 4.51, "RPBE": 4.1}, "Al interstitial": {"r²SCAN": 5.79, "PBEsol": 5.65, "RPBE": 5.3}, "Ti interstitial": {"r²SCAN": 6.59, "PBEsol": 6.03, "RPBE": 5.99}}, "Al": {"set mainly, in r²SCAN at 300 °C, by the": "Al vacancy", "activation energy, eV": {"r²SCAN": 3.52, "PBEsol": 3.32, "RPBE": 3.08, "spread": "0.44 eV, or 13% of their mean size"}, "r²SCAN prefactor, cm²/s": 0.3, "r²SCAN activation volume, in atoms' volumes": 0.94, "log10 of D, in cm²/s": {"100 °C": {"r²SCAN": -48.0, "PBEsol": -45.4, "RPBE": -42.1, "spread": 5.9}, "300 °C": {"r²SCAN": -31.4, "PBEsol": -29.7, "RPBE": -27.6, "spread": 3.8}, "400 °C": {"r²SCAN": -26.9, "PBEsol": -25.4, "RPBE": -23.6, "spread": 3.3}}}, "Ti": {"set mainly, in r²SCAN at 300 °C, by the": "Ti vacancy", "activation energy, eV": {"r²SCAN": 3.88, "PBEsol": 3.76, "RPBE": 3.46, "spread": "0.42 eV, or 11% of their mean size"}, "r²SCAN prefactor, cm²/s": 0.4, "r²SCAN activation volume, in atoms' volumes": 0.96, "log10 of D, in cm²/s": {"100 °C": {"r²SCAN": -52.8, "PBEsol": -51.1, "RPBE": -47.1, "spread": 5.7}, "300 °C": {"r²SCAN": -34.6, "PBEsol": -33.4, "RPBE": -30.8, "spread": 3.8}, "400 °C": {"r²SCAN": -29.5, "PBEsol": -28.5, "RPBE": -26.3, "spread": 3.2}}}, "whole formula units": {"set mainly, in r²SCAN at 300 °C, by the": "Ti vacancy", "activation energy, eV": {"r²SCAN": 3.88, "PBEsol": 3.75, "RPBE": 3.46, "spread": "0.42 eV, or 11% of their mean size"}, "r²SCAN prefactor, cm²/s": 1.0, "r²SCAN activation volume, in atoms' volumes": 0.96, "log10 of D, in cm²/s": {"100 °C": {"r²SCAN": -52.4, "PBEsol": -50.6, "RPBE": -46.6, "spread": 5.8}, "300 °C": {"r²SCAN": -34.1, "PBEsol": -32.9, "RPBE": -30.4, "spread": 3.7}, "400 °C": {"r²SCAN": -29.0, "PBEsol": -28.0, "RPBE": -25.9, "spread": 3.1}}}}, "along c": {"each carrier's activation energy at its limiting saddle, eV": {"Al vacancy": {"r²SCAN": 2.91, "PBEsol": 2.79, "RPBE": 2.57}, "Ti vacancy": {"r²SCAN": 4.85, "PBEsol": 4.56, "RPBE": 4.25}, "Al antisite with a vacancy": {"r²SCAN": 5.54, "PBEsol": 5.25, "RPBE": 4.91}, "Ti antisite with a vacancy": {"r²SCAN": 4.21, "PBEsol": 4.06, "RPBE": 3.79}, "divacancy": {"r²SCAN": 4.86, "PBEsol": 4.72, "RPBE": 4.31}, "Al interstitial": {"r²SCAN": 3.93, "PBEsol": 3.97, "RPBE": 3.66}, "Ti interstitial": {"r²SCAN": 5.63, "PBEsol": 5.51, "RPBE": 5.17}}, "Al": {"set mainly, in r²SCAN at 300 °C, by the": "Al vacancy", "activation energy, eV": {"r²SCAN": 2.91, "PBEsol": 2.79, "RPBE": 2.57, "spread": "0.35 eV, or 13% of their mean size"}, "r²SCAN prefactor, cm²/s": 0.03, "r²SCAN activation volume, in atoms' volumes": 0.9, "log10 of D, in cm²/s": {"100 °C": {"r²SCAN": -40.8, "PBEsol": -39.2, "RPBE": -36.2, "spread": 4.6}, "300 °C": {"r²SCAN": -27.1, "PBEsol": -26.1, "RPBE": -24.1, "spread": 3.0}, "400 °C": {"r²SCAN": -23.3, "PBEsol": -22.4, "RPBE": -20.7, "spread": 2.6}}}, "Ti": {"set mainly, in r²SCAN at 300 °C, by the": "Ti antisite with a vacancy", "activation energy, eV": {"r²SCAN": 4.2, "PBEsol": 4.06, "RPBE": 3.79, "spread": "0.42 eV, or 10% of their mean size"}, "r²SCAN prefactor, cm²/s": 0.6, "r²SCAN activation volume, in atoms' volumes": 1.06, "log10 of D, in cm²/s": {"100 °C": {"r²SCAN": -57.0, "PBEsol": -55.1, "RPBE": -51.4, "spread": 5.6}, "300 °C": {"r²SCAN": -37.2, "PBEsol": -35.9, "RPBE": -33.5, "spread": 3.7}, "400 °C": {"r²SCAN": -31.7, "PBEsol": -30.6, "RPBE": -28.6, "spread": 3.1}}}, "whole formula units": {"set mainly, in r²SCAN at 300 °C, by the": "Ti antisite with a vacancy", "activation energy, eV": {"r²SCAN": 4.2, "PBEsol": 4.06, "RPBE": 3.79, "spread": "0.42 eV, or 10% of their mean size"}, "r²SCAN prefactor, cm²/s": 2.0, "r²SCAN activation volume, in atoms' volumes": 1.06, "log10 of D, in cm²/s": {"100 °C": {"r²SCAN": -56.5, "PBEsol": -54.6, "RPBE": -50.9, "spread": 5.6}, "300 °C": {"r²SCAN": -36.7, "PBEsol": -35.4, "RPBE": -33.1, "spread": 3.6}, "400 °C": {"r²SCAN": -31.2, "PBEsol": -30.1, "RPBE": -28.1, "spread": 3.1}}}}}, "0.2 at.% more Al": {"along a": {"each carrier's activation energy at its limiting saddle, eV": {"Al vacancy": {"r²SCAN": 3.3, "PBEsol": 3.17, "RPBE": 2.92}, "Ti vacancy": {"r²SCAN": 3.04, "PBEsol": 3.04, "RPBE": 2.74}, "Al antisite with a vacancy": {"r²SCAN": 2.79, "PBEsol": 2.83, "RPBE": 2.53}, "Ti antisite with a vacancy": {"r²SCAN": 5.69, "PBEsol": 5.47, "RPBE": 5.13}, "divacancy": {"r²SCAN": 4.23, "PBEsol": 4.13, "RPBE": 3.73}, "Al interstitial": {"r²SCAN": 3.52, "PBEsol": 3.59, "RPBE": 3.3}, "Ti interstitial": {"r²SCAN": 6.26, "PBEsol": 6.1, "RPBE": 5.73}}, "Al": {"set mainly, in r²SCAN at 300 °C, by the": "Al vacancy", "shares in that control, as d ln D / d ln(the carrier's rate)": {"Al vacancy": 0.57, "Al antisite with a vacancy": 0.43}, "activation energy, eV": {"r²SCAN": 3.09, "PBEsol": 3.17, "RPBE": 2.9, "spread": "0.27 eV, or 9% of their mean size"}, "r²SCAN prefactor, cm²/s": 0.007, "r²SCAN activation volume, in atoms' volumes": 0.99, "log10 of D, in cm²/s": {"100 °C": {"r²SCAN": -42.9, "PBEsol": -43.0, "RPBE": -39.2, "spread": 3.8}, "300 °C": {"r²SCAN": -29.3, "PBEsol": -28.4, "RPBE": -26.2, "spread": 3.1}, "400 °C": {"r²SCAN": -25.2, "PBEsol": -24.2, "RPBE": -22.4, "spread": 2.8}}}, "Ti": {"set mainly, in r²SCAN at 300 °C, by the": "Al antisite with a vacancy", "activation energy, eV": {"r²SCAN": 2.86, "PBEsol": 2.91, "RPBE": 2.61, "spread": "0.30 eV, or 11% of their mean size"}, "r²SCAN prefactor, cm²/s": 0.0003, "r²SCAN activation volume, in atoms' volumes": 1.05, "log10 of D, in cm²/s": {"100 °C": {"r²SCAN": -42.0, "PBEsol": -42.4, "RPBE": -38.3, "spread": 4.1}, "300 °C": {"r²SCAN": -28.7, "PBEsol": -28.9, "RPBE": -26.2, "spread": 2.7}, "400 °C": {"r²SCAN": -24.9, "PBEsol": -25.1, "RPBE": -22.8, "spread": 2.3}}}, "whole formula units": {"set mainly, in r²SCAN at 300 °C, by the": "Al vacancy", "activation energy, eV": {"r²SCAN": 3.25, "PBEsol": 3.03, "RPBE": 2.85, "spread": "0.40 eV, or 13% of their mean size"}, "r²SCAN prefactor, cm²/s": 0.1, "r²SCAN activation volume, in atoms' volumes": 0.96, "log10 of D, in cm²/s": {"100 °C": {"r²SCAN": -44.4, "PBEsol": -43.3, "RPBE": -39.9, "spread": 4.5}, "300 °C": {"r²SCAN": -29.5, "PBEsol": -28.7, "RPBE": -26.3, "spread": 3.2}, "400 °C": {"r²SCAN": -25.2, "PBEsol": -24.7, "RPBE": -22.6, "spread": 2.6}}}}, "along b": {"each carrier's activation energy at its limiting saddle, eV": {"Al vacancy": {"r²SCAN": 3.9, "PBEsol": 3.69, "RPBE": 3.43}, "Ti vacancy": {"r²SCAN": 3.11, "PBEsol": 3.04, "RPBE": 2.74}, "Al antisite with a vacancy": {"r²SCAN": 3.03, "PBEsol": 3.03, "RPBE": 2.73}, "Ti antisite with a vacancy": {"r²SCAN": 6.38, "PBEsol": 6.0, "RPBE": 5.63}, "divacancy": {"r²SCAN": 4.25, "PBEsol": 4.14, "RPBE": 3.74}, "Al interstitial": {"r²SCAN": 5.4, "PBEsol": 5.27, "RPBE": 4.94}, "Ti interstitial": {"r²SCAN": 7.36, "PBEsol": 6.78, "RPBE": 6.71}}, "Al": {"set mainly, in r²SCAN at 300 °C, by the": "Al antisite with a vacancy", "activation energy, eV": {"r²SCAN": 3.02, "PBEsol": 3.03, "RPBE": 2.72, "spread": "0.31 eV, or 11% of their mean size"}, "r²SCAN prefactor, cm²/s": 4e-05, "r²SCAN activation volume, in atoms' volumes": 0.91, "log10 of D, in cm²/s": {"100 °C": {"r²SCAN": -45.2, "PBEsol": -44.7, "RPBE": -40.8, "spread": 4.4}, "300 °C": {"r²SCAN": -31.0, "PBEsol": -30.5, "RPBE": -28.1, "spread": 2.9}, "400 °C": {"r²SCAN": -27.0, "PBEsol": -26.5, "RPBE": -24.5, "spread": 2.5}}}, "Ti": {"set mainly, in r²SCAN at 300 °C, by the": "Ti vacancy", "activation energy, eV": {"r²SCAN": 3.08, "PBEsol": 3.01, "RPBE": 2.73, "spread": "0.34 eV, or 12% of their mean size"}, "r²SCAN prefactor, cm²/s": 0.004, "r²SCAN activation volume, in atoms' volumes": 0.88, "log10 of D, in cm²/s": {"100 °C": {"r²SCAN": -44.0, "PBEsol": -42.9, "RPBE": -39.3, "spread": 4.7}, "300 °C": {"r²SCAN": -29.5, "PBEsol": -28.7, "RPBE": -26.4, "spread": 3.1}, "400 °C": {"r²SCAN": -25.5, "PBEsol": -24.8, "RPBE": -22.9, "spread": 2.6}}}, "whole formula units": {"set mainly, in r²SCAN at 300 °C, by the": "Al antisite with a vacancy", "shares in that control, as d ln D / d ln(the carrier's rate)": {"Ti vacancy": 0.37, "Al antisite with a vacancy": 0.63}, "activation energy, eV": {"r²SCAN": 3.05, "PBEsol": 3.03, "RPBE": 2.73, "spread": "0.32 eV, or 11% of their mean size"}, "r²SCAN prefactor, cm²/s": 6e-05, "r²SCAN activation volume, in atoms' volumes": 0.89, "log10 of D, in cm²/s": {"100 °C": {"r²SCAN": -45.4, "PBEsol": -44.6, "RPBE": -40.8, "spread": 4.6}, "300 °C": {"r²SCAN": -31.0, "PBEsol": -30.4, "RPBE": -28.0, "spread": 3.0}, "400 °C": {"r²SCAN": -27.0, "PBEsol": -26.4, "RPBE": -24.4, "spread": 2.6}}}}, "along c": {"each carrier's activation energy at its limiting saddle, eV": {"Al vacancy": {"r²SCAN": 3.3, "PBEsol": 3.17, "RPBE": 2.92}, "Ti vacancy": {"r²SCAN": 4.08, "PBEsol": 3.81, "RPBE": 3.53}, "Al antisite with a vacancy": {"r²SCAN": 3.59, "PBEsol": 3.38, "RPBE": 3.12}, "Ti antisite with a vacancy": {"r²SCAN": 5.76, "PBEsol": 5.55, "RPBE": 5.22}, "divacancy": {"r²SCAN": 4.47, "PBEsol": 4.35, "RPBE": 3.96}, "Al interstitial": {"r²SCAN": 3.55, "PBEsol": 3.59, "RPBE": 3.3}, "Ti interstitial": {"r²SCAN": 6.41, "PBEsol": 6.26, "RPBE": 5.89}}, "Al": {"set mainly, in r²SCAN at 300 °C, by the": "Al vacancy", "activation energy, eV": {"r²SCAN": 3.3, "PBEsol": 3.17, "RPBE": 2.92, "spread": "0.38 eV, or 12% of their mean size"}, "r²SCAN prefactor, cm²/s": 0.3, "r²SCAN activation volume, in atoms' volumes": 0.95, "log10 of D, in cm²/s": {"100 °C": {"r²SCAN": -45.1, "PBEsol": -43.3, "RPBE": -40.0, "spread": 5.1}, "300 °C": {"r²SCAN": -29.5, "PBEsol": -28.4, "RPBE": -26.2, "spread": 3.3}, "400 °C": {"r²SCAN": -25.2, "PBEsol": -24.2, "RPBE": -22.4, "spread": 2.8}}}, "Ti": {"set mainly, in r²SCAN at 300 °C, by the": "Al antisite with a vacancy", "activation energy, eV": {"r²SCAN": 3.57, "PBEsol": 3.41, "RPBE": 3.16, "spread": "0.41 eV, or 12% of their mean size"}, "r²SCAN prefactor, cm²/s": 0.0006, "r²SCAN activation volume, in atoms' volumes": 1.03, "log10 of D, in cm²/s": {"100 °C": {"r²SCAN": -51.5, "PBEsol": -49.1, "RPBE": -45.8, "spread": 5.7}, "300 °C": {"r²SCAN": -34.7, "PBEsol": -33.2, "RPBE": -30.9, "spread": 3.8}, "400 °C": {"r²SCAN": -30.0, "PBEsol": -28.7, "RPBE": -26.8, "spread": 3.2}}}, "whole formula units": {"set mainly, in r²SCAN at 300 °C, by the": "Al antisite with a vacancy", "activation energy, eV": {"r²SCAN": 3.57, "PBEsol": 3.41, "RPBE": 3.16, "spread": "0.41 eV, or 12% of their mean size"}, "r²SCAN prefactor, cm²/s": 0.002, "r²SCAN activation volume, in atoms' volumes": 1.03, "log10 of D, in cm²/s": {"100 °C": {"r²SCAN": -51.0, "PBEsol": -48.7, "RPBE": -45.3, "spread": 5.7}, "300 °C": {"r²SCAN": -34.2, "PBEsol": -32.7, "RPBE": -30.5, "spread": 3.7}, "400 °C": {"r²SCAN": -29.5, "PBEsol": -28.2, "RPBE": -26.3, "spread": 3.2}}}}}, "0.2 at.% more Ti": {"along a": {"each carrier's activation energy at its limiting saddle, eV": {"Al vacancy": {"r²SCAN": 2.53, "PBEsol": 2.42, "RPBE": 2.21}, "Ti vacancy": {"r²SCAN": 4.59, "PBEsol": 4.54, "RPBE": 4.17}, "Al antisite with a vacancy": {"r²SCAN": 6.68, "PBEsol": 6.57, "RPBE": 6.11}, "Ti antisite with a vacancy": {"r²SCAN": 2.58, "PBEsol": 2.48, "RPBE": 2.27}, "divacancy": {"r²SCAN": 5.01, "PBEsol": 4.88, "RPBE": 4.45}, "Al interstitial": {"r²SCAN": 4.3, "PBEsol": 4.34, "RPBE": 4.01}, "Ti interstitial": {"r²SCAN": 4.71, "PBEsol": 4.61, "RPBE": 4.3}}, "Al": {"set mainly, in r²SCAN at 300 °C, by the": "Al vacancy", "activation energy, eV": {"r²SCAN": 2.53, "PBEsol": 2.43, "RPBE": 2.21, "spread": "0.31 eV, or 13% of their mean size"}, "r²SCAN prefactor, cm²/s": 0.004, "r²SCAN activation volume, in atoms' volumes": 0.85, "log10 of D, in cm²/s": {"100 °C": {"r²SCAN": -36.6, "PBEsol": -35.2, "RPBE": -32.3, "spread": 4.3}, "300 °C": {"r²SCAN": -24.7, "PBEsol": -23.8, "RPBE": -21.9, "spread": 2.8}, "400 °C": {"r²SCAN": -21.4, "PBEsol": -20.6, "RPBE": -19.0, "spread": 2.4}}}, "Ti": {"set mainly, in r²SCAN at 300 °C, by the": "Ti antisite with a vacancy", "activation energy, eV": {"r²SCAN": 2.58, "PBEsol": 2.47, "RPBE": 2.26, "spread": "0.31 eV, or 13% of their mean size"}, "r²SCAN prefactor, cm²/s": 5e-05, "r²SCAN activation volume, in atoms' volumes": 0.85, "log10 of D, in cm²/s": {"100 °C": {"r²SCAN": -39.1, "PBEsol": -37.8, "RPBE": -35.0, "spread": 4.1}, "300 °C": {"r²SCAN": -26.9, "PBEsol": -26.1, "RPBE": -24.3, "spread": 2.6}, "400 °C": {"r²SCAN": -23.6, "PBEsol": -22.9, "RPBE": -21.4, "spread": 2.2}}}, "whole formula units": {"set mainly, in r²SCAN at 300 °C, by the": "Ti antisite with a vacancy", "activation energy, eV": {"r²SCAN": 2.57, "PBEsol": 2.47, "RPBE": 2.26, "spread": "0.31 eV, or 13% of their mean size"}, "r²SCAN prefactor, cm²/s": 0.0001, "r²SCAN activation volume, in atoms' volumes": 0.85, "log10 of D, in cm²/s": {"100 °C": {"r²SCAN": -38.6, "PBEsol": -37.3, "RPBE": -34.6, "spread": 4.0}, "300 °C": {"r²SCAN": -26.5, "PBEsol": -25.6, "RPBE": -23.8, "spread": 2.7}, "400 °C": {"r²SCAN": -23.1, "PBEsol": -22.4, "RPBE": -20.9, "spread": 2.2}}}}, "along b": {"each carrier's activation energy at its limiting saddle, eV": {"Al vacancy": {"r²SCAN": 3.12, "PBEsol": 2.94, "RPBE": 2.72}, "Ti vacancy": {"r²SCAN": 4.66, "PBEsol": 4.54, "RPBE": 4.17}, "Al antisite with a vacancy": {"r²SCAN": 6.92, "PBEsol": 6.77, "RPBE": 6.3}, "Ti antisite with a vacancy": {"r²SCAN": 3.27, "PBEsol": 3.01, "RPBE": 2.77}, "divacancy": {"r²SCAN": 5.02, "PBEsol": 4.89, "RPBE": 4.45}, "Al interstitial": {"r²SCAN": 6.18, "PBEsol": 6.02, "RPBE": 5.66}, "Ti interstitial": {"r²SCAN": 5.81, "PBEsol": 5.28, "RPBE": 5.28}}, "Al": {"set mainly, in r²SCAN at 300 °C, by the": "Al vacancy", "activation energy, eV": {"r²SCAN": 3.13, "PBEsol": 2.95, "RPBE": 2.72, "spread": "0.41 eV, or 14% of their mean size"}, "r²SCAN prefactor, cm²/s": 0.03, "r²SCAN activation volume, in atoms' volumes": 0.89, "log10 of D, in cm²/s": {"100 °C": {"r²SCAN": -43.8, "PBEsol": -41.4, "RPBE": -38.3, "spread": 5.5}, "300 °C": {"r²SCAN": -29.0, "PBEsol": -27.4, "RPBE": -25.4, "spread": 3.6}, "400 °C": {"r²SCAN": -24.9, "PBEsol": -23.6, "RPBE": -21.9, "spread": 3.0}}}, "Ti": {"set mainly, in r²SCAN at 300 °C, by the": "Ti antisite with a vacancy", "activation energy, eV": {"r²SCAN": 3.27, "PBEsol": 3.0, "RPBE": 2.77, "spread": "0.50 eV, or 17% of their mean size"}, "r²SCAN prefactor, cm²/s": 0.0003, "r²SCAN activation volume, in atoms' volumes": 0.86, "log10 of D, in cm²/s": {"100 °C": {"r²SCAN": -47.6, "PBEsol": -44.3, "RPBE": -41.1, "spread": 6.5}, "300 °C": {"r²SCAN": -32.2, "PBEsol": -30.1, "RPBE": -28.0, "spread": 4.2}, "400 °C": {"r²SCAN": -27.9, "PBEsol": -26.1, "RPBE": -24.4, "spread": 3.5}}}, "whole formula units": {"set mainly, in r²SCAN at 300 °C, by the": "Ti antisite with a vacancy", "activation energy, eV": {"r²SCAN": 3.27, "PBEsol": 3.0, "RPBE": 2.77, "spread": "0.50 eV, or 17% of their mean size"}, "r²SCAN prefactor, cm²/s": 0.001, "r²SCAN activation volume, in atoms' volumes": 0.86, "log10 of D, in cm²/s": {"100 °C": {"r²SCAN": -47.2, "PBEsol": -43.8, "RPBE": -40.7, "spread": 6.5}, "300 °C": {"r²SCAN": -31.7, "PBEsol": -29.6, "RPBE": -27.6, "spread": 4.1}, "400 °C": {"r²SCAN": -27.5, "PBEsol": -25.7, "RPBE": -24.0, "spread": 3.5}}}}, "along c": {"each carrier's activation energy at its limiting saddle, eV": {"Al vacancy": {"r²SCAN": 2.53, "PBEsol": 2.42, "RPBE": 2.21}, "Ti vacancy": {"r²SCAN": 5.63, "PBEsol": 5.31, "RPBE": 4.97}, "Al antisite with a vacancy": {"r²SCAN": 7.48, "PBEsol": 7.12, "RPBE": 6.7}, "Ti antisite with a vacancy": {"r²SCAN": 2.65, "PBEsol": 2.56, "RPBE": 2.36}, "divacancy": {"r²SCAN": 5.25, "PBEsol": 5.09, "RPBE": 4.67}, "Al interstitial": {"r²SCAN": 4.32, "PBEsol": 4.34, "RPBE": 4.01}, "Ti interstitial": {"r²SCAN": 4.86, "PBEsol": 4.76, "RPBE": 4.46}}, "Al": {"set mainly, in r²SCAN at 300 °C, by the": "Al vacancy", "activation energy, eV": {"r²SCAN": 2.53, "PBEsol": 2.42, "RPBE": 2.21, "spread": "0.32 eV, or 13% of their mean size"}, "r²SCAN prefactor, cm²/s": 0.004, "r²SCAN activation volume, in atoms' volumes": 0.85, "log10 of D, in cm²/s": {"100 °C": {"r²SCAN": -36.6, "PBEsol": -35.2, "RPBE": -32.3, "spread": 4.3}, "300 °C": {"r²SCAN": -24.7, "PBEsol": -23.8, "RPBE": -21.9, "spread": 2.8}, "400 °C": {"r²SCAN": -21.4, "PBEsol": -20.6, "RPBE": -19.0, "spread": 2.4}}}, "Ti": {"set mainly, in r²SCAN at 300 °C, by the": "Ti antisite with a vacancy", "activation energy, eV": {"r²SCAN": 2.65, "PBEsol": 2.56, "RPBE": 2.36, "spread": "0.29 eV, or 12% of their mean size"}, "r²SCAN prefactor, cm²/s": 8e-05, "r²SCAN activation volume, in atoms' volumes": 0.87, "log10 of D, in cm²/s": {"100 °C": {"r²SCAN": -39.9, "PBEsol": -38.8, "RPBE": -36.1, "spread": 3.8}, "300 °C": {"r²SCAN": -27.4, "PBEsol": -26.7, "RPBE": -24.9, "spread": 2.5}, "400 °C": {"r²SCAN": -24.0, "PBEsol": -23.4, "RPBE": -21.9, "spread": 2.1}}}, "whole formula units": {"set mainly, in r²SCAN at 300 °C, by the": "Ti antisite with a vacancy", "activation energy, eV": {"r²SCAN": 2.65, "PBEsol": 2.56, "RPBE": 2.35, "spread": "0.29 eV, or 12% of their mean size"}, "r²SCAN prefactor, cm²/s": 0.0002, "r²SCAN activation volume, in atoms' volumes": 0.87, "log10 of D, in cm²/s": {"100 °C": {"r²SCAN": -39.5, "PBEsol": -38.4, "RPBE": -35.6, "spread": 3.9}, "300 °C": {"r²SCAN": -27.0, "PBEsol": -26.2, "RPBE": -24.5, "spread": 2.5}, "400 °C": {"r²SCAN": -23.5, "PBEsol": -22.9, "RPBE": -21.4, "spread": 2.1}}}}}}, "for reference, copper, calculated alike": {"set mainly, in r²SCAN at 300 °C, by the": "Cu vacancy", "activation energy, eV": {"r²SCAN": 1.96, "PBEsol": 2.07, "RPBE": 1.68, "spread": "0.39 eV, or 20% of their mean size"}, "r²SCAN prefactor, cm²/s": 0.05, "r²SCAN activation volume, in atoms' volumes": 0.83, "log10 of D, in cm²/s": {"100 °C": {"r²SCAN": -27.8, "PBEsol": -29.3, "RPBE": -24.1, "spread": 5.2}, "300 °C": {"r²SCAN": -18.6, "PBEsol": -19.5, "RPBE": -16.1, "spread": 3.4}, "400 °C": {"r²SCAN": -16.0, "PBEsol": -16.8, "RPBE": -13.9, "spread": 2.9}}}, "doubts": ["Some of these results are doubtful; see the notes after them."], "notes_on_the_results": {"doubts": ["For the Ti vacancy: The search found other magnetic states, lower by up to 0.14 eV in r²SCAN. Their energies are used, but their structures weren't relaxed again. r²SCAN tends to overstate metals' magnetism.", "For the Al antisite with a vacancy: From r²SCAN with 96 sites to r²SCAN with the 144 that are used, its barrier along b goes from 2.74 to 2.53 eV. That may come from the cell, or from a form or route that one search missed. The search found other magnetic states, lower by up to 0.16 eV in r²SCAN. Their energies are used, but their structures weren't relaxed again. r²SCAN tends to overstate metals' magnetism.", "For the Ti antisite with a vacancy: The search found other magnetic states, lower by up to 0.14 eV in r²SCAN. Their energies are used, but their structures weren't relaxed again. r²SCAN tends to overstate metals' magnetism.", "For the divacancy: The potential's search left paths untried or unsettled that might be lower along b and along c. The search found other magnetic states, lower by up to 0.09 eV in r²SCAN. Their energies are used, but their structures weren't relaxed again. r²SCAN tends to overstate metals' magnetism.", "For the Al interstitial: The potential's search left paths untried or unsettled that might be lower along b.", "For the Ti interstitial: The potential's search left paths untried or unsettled that might be lower along b. From r²SCAN with 96 sites to r²SCAN with the 144 that are used, its barrier along c goes from 2.13 to 1.40 eV. That may come from the cell, or from a form or route that one search missed. The search found other magnetic states, lower by up to 0.09 eV in r²SCAN. Their energies are used, but their structures weren't relaxed again. r²SCAN tends to overstate metals' magnetism."]}}